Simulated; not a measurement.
{"title": "Diffusion of F through hexagonal VN, as an interstitial", "series": ["F in conducting nitrides, between the sites", "Light impurities in hexagonal VN, between the sites"], "method": "Plane-wave PAW DFT in VASP 6.6.1, in a neutral periodic cell of the ideal crystal, of fixed size, with no spin–orbit coupling. The supercells have no spin, though PBEsol tested the guest's main structures for a moment. The learned potentials PET-MAD-S 1.6 and PET-OMAD-S 1.0 proposed structures and shaped the optimiser's steps, and give none of the values. r²SCAN relaxed them with quicker settings: a coarse 2×2×2 k-mesh, a smearing of 0.2 eV, a cutoff of 400 eV, and softer PAW datasets, some with fewer semicore shells. Those also gave the guest's force constants, by central differences with the host held still. Its final energies are single points at 500 eV, with the recommended or harder datasets, on a 6×5×5 mesh in the coarse mesh's density (Harris's energy), extrapolated from a smearing of 0.1 eV to none. For those each structure was given any symmetry that it had within 0.1 Å, and stretched to those datasets' lattice, which was relaxed at 800 eV. r²SCAN+rVV10, PBEsol and RPBE gave single points at those structures on the coarse mesh, stretched to each one's own lattice (for r²SCAN+rVV10 only to first order, by the pressure), and take r²SCAN's correction for the mesh and its force constants. Each relaxed its own gases and elements.", "search": "Between them the potentials found 11 forms and tried 138 paths. r²SCAN's runs on those that could matter numbered 23 for single points, 1 for relaxations and 3 for searches for saddles. Each new saddle that converged was followed down to its ends. Twenty random cases were searched again, harder and from another seed but with the same potentials. They gave no path that was over 0.02 eV (1%) lower. The guest may push out a host atom that stays near, but the crystal has no other defect. In a real film, grain boundaries are often much faster than the lattice.", "definitions": "A migration barrier is the highest saddle of the lowest path found on which the guest can travel without end in those directions, over its lowest form. Directions are on the conventional cell's three axes. The diffusivity is a lone interstitial's, from harmonic transition-state theory for each hop found, summed over the crystal's network of them. It counts only the guest's own vibrations, and leaves out the host's, tunnelling, recrossing, expansion, melting and changes of phase. The theory fails where a barrier is under a few kT, and an error of 0.1 eV is 0.75 decades at 400 °C. The activation energy and D₀ are those of the tangent to ln D against 1/kT. The permeability is the interstitials' steady flux times a film's thickness, with 1 bar of each named gas on one side and no guest on the other. It assumes a dilute solution, surfaces in equilibrium with the gases, and that no compound of the guest forms, so under a reactive gas it's only a coefficient, to be scaled down to the guest's real activity. A relaxation volume is the defect's swelling of the crystal at a fixed shape: the rise in the cell's pressure times its volume, over the bulk modulus for an even scaling of the perfect crystal. A free crystal's can differ much where the crystal is anisotropic or its atoms shift under pressure, and a small one even in sign. The strain energy is roughly what the even swelling would release, and hasn't been taken off.", "known_errors": "We found no sound measurement for this sort of guest and host, so these values are unchecked. In tests, a still finer mesh moved barriers by up to 0.04 eV (3%) in eight cases, harder datasets at 600 eV by up to 0.01 eV (1%) in six, and a self-consistent density by as much in five. The fine mesh's own correction can be 0.2 eV (about 10%), so the path that the coarse one chose may not be quite the lowest. The cell's size wasn't tested. Relaxation volumes come from the coarse mesh, and were up to 12% off for five interstitials, and probably about 20% for copper's vacancy, though one doubtful test gave 50%. A hop that seemed to lie well under the highest had only one single point, which can miss its top.", "doubts": ["Some of these results are doubtful; see the notes after them."], "host": {"name": "hexagonal VN", "structure": "WC type", "space_group": "P-6m2 (187)", "r²SCAN lattice constants, Å": [2.731, 2.731, 2.638], "r²SCAN bulk modulus, under a uniform stretch with no relaxation, GPa": 360, "supercell": "128 sites, about 11 Å or more from their images", "formation energy, eV per atom": {"r²SCAN": -1.34, "r²SCAN+rVV10": -1.42, "PBEsol": -1.38, "RPBE": -0.97}, "r²SCAN mean Bader charges, e": {"V": 1.47, "N": -1.47}}, "traps": "In r²SCAN, the N vacancy binds this guest by 5.61 eV. In r²SCAN, the V vacancy binds this guest by 2.34 eV. With vacancies in equilibrium, r²SCAN has at most about 10^-14 of the guests as interstitials at 400 °C. So a measured diffusivity would be that much lower, unless the guest moves faster with vacancies, which wasn't calculated. Such traps lower the effective diffusivity, but not the steady permeation by interstitials.", "values": {"migration barrier in all three dimensions, eV": {"static": {"r²SCAN": 4.05, "r²SCAN+rVV10": 4.1, "PBEsol": 3.82, "RPBE": 3.56}, "with zero-point energies": {"r²SCAN": 4.0, "r²SCAN+rVV10": 4.05, "PBEsol": 3.77, "RPBE": 3.51}}, "agreement": "r²SCAN, r²SCAN+rVV10, PBEsol and RPBE put the lowest static barrier from 3.56 to 4.10 eV, a spread of 13% of r²SCAN's value.", "diffusivity in the fastest direction": {"direction, in r²SCAN at 400 °C": "All lie within 0.2 decades.", "log₁₀ D, with D in m²/s": {"100 °C": {"r²SCAN": -60.0, "r²SCAN+rVV10": -60.6, "PBEsol": -56.5, "RPBE": -53.3}, "400 °C": {"r²SCAN": -35.7, "r²SCAN+rVV10": -36.0, "PBEsol": -33.7, "RPBE": -32.0}, "800 °C": {"r²SCAN": -24.5, "r²SCAN+rVV10": -24.6, "PBEsol": -23.1, "RPBE": -22.1}}, "activation energy at 400 °C, eV": {"r²SCAN": 4.03, "r²SCAN+rVV10": 4.08, "PBEsol": 3.79, "RPBE": 3.54}, "log₁₀ D₀ at 400 °C, with D₀ in m²/s": {"r²SCAN": -5.5, "r²SCAN+rVV10": -5.5, "PBEsol": -5.3, "RPBE": -5.5}}, "diffusivity in the slowest direction": {"direction, in r²SCAN at 400 °C": "All lie within 0.2 decades.", "log₁₀ D, with D in m²/s": {"100 °C": {"r²SCAN": -60.0, "r²SCAN+rVV10": -60.7, "PBEsol": -56.8, "RPBE": -53.4}, "400 °C": {"r²SCAN": -35.8, "r²SCAN+rVV10": -36.1, "PBEsol": -34.0, "RPBE": -32.1}, "800 °C": {"r²SCAN": -24.5, "r²SCAN+rVV10": -24.7, "PBEsol": -23.4, "RPBE": -22.2}}, "activation energy at 400 °C, eV": {"r²SCAN": 4.04, "r²SCAN+rVV10": 4.09, "PBEsol": 3.8, "RPBE": 3.55}, "log₁₀ D₀ at 400 °C, with D₀ in m²/s": {"r²SCAN": -5.5, "r²SCAN+rVV10": -5.5, "PBEsol": -5.5, "RPBE": -5.5}}, "log₁₀ of the permeability in the fastest direction, in atoms m⁻¹ s⁻¹": {"under F₂": {"100 °C": {"r²SCAN": -63.0, "r²SCAN+rVV10": -63.0, "PBEsol": -65.9, "RPBE": -64.1}, "400 °C": {"r²SCAN": -26.8, "r²SCAN+rVV10": -26.8, "PBEsol": -28.3, "RPBE": -27.4}, "800 °C": {"r²SCAN": -10.0, "r²SCAN+rVV10": -10.0, "PBEsol": -10.9, "RPBE": -10.4}}, "under HF and H₂": {"100 °C": {"r²SCAN": -100.4, "r²SCAN+rVV10": -100.3, "PBEsol": -103.0, "RPBE": -99.8}, "400 °C": {"r²SCAN": -47.7, "r²SCAN+rVV10": -47.6, "PBEsol": -49.0, "RPBE": -47.4}, "800 °C": {"r²SCAN": -23.2, "r²SCAN+rVV10": -23.1, "PBEsol": -24.0, "RPBE": -23.0}}}}, "the lowest form, in r²SCAN": {"form": "The guest lies 1.58 Å from the nearest site, which is one of V.", "guest's nearest atoms' distances, Å": {"V": [1.79, 1.79, 1.79], "N": [2.19, 2.19, 2.19, 2.19, 2.19, 2.19]}, "guest's Bader charge, e": -0.66, "guest's Bader volume, Å³": 6.0, "quanta of the guest's vibrations, meV": [53, 102, 102], "relaxation volume, Å³": 10.2, "strain energy of the fixed cell, eV": 0.11, "atoms around the guest (x y z from it, Å)": "V -1.55 -0.89 0.00; V 1.55 -0.89 0.00; V 0.00 1.79 0.00; N -1.46 0.85 1.39; N -1.46 0.85 -1.39; N 1.46 0.85 1.39; N 1.46 0.85 -1.39; N 0.00 -1.69 1.39; N 0.00 -1.69 -1.39; V -1.37 -0.79 2.64; V -1.37 -0.79 -2.64; V 1.37 -0.79 2.64; V 1.37 -0.79 -2.64; V 0.00 1.58 2.64; V 0.00 1.58 -2.64; V -2.75 1.59 0.00; V 2.75 1.59 0.00; V 0.00 -3.18 0.00; N 0.00 3.20 1.34; N 0.00 3.20 -1.34; N 2.77 -1.60 1.34; N 2.77 -1.60 -1.34"}, "the highest saddle for travel in all three dimensions, in r²SCAN": {"on a hop in which": "the guest moves 1.79 Å and an atom of N moves 1.24 Å", "form": "The guest lies 0.96 Å from the nearest site, which is one of N. Site with no atom of its own within 0.7 Å: N (1.0 Å from the guest). An atom of N (1.9 Å from the guest) lies off the sites, or shares one.", "guest's nearest atoms' distances, Å": {"V": [1.78, 1.97, 2.05], "N": [1.9, 2.11]}, "guest's Bader charge, e": -0.74, "guest's Bader volume, Å³": 7.0, "quanta of the guest's vibrations across the path, meV": [61, 95], "relaxation volume, Å³": 12.3, "strain energy of the fixed cell, eV": 0.15, "atoms around the guest (x y z from it, Å)": "V 0.70 1.20 -1.11; N -1.75 -0.25 0.69; V -1.00 -1.44 -0.91; V 0.58 1.00 1.70; N 2.06 0.24 0.40; N 0.48 -2.22 0.40; N -0.90 0.23 -2.25; V -0.88 -1.50 1.75; V 1.91 -1.39 -0.94; N 0.52 2.57 0.35; V -2.32 0.99 -0.94; V 1.89 -1.37 1.68; N 1.91 0.22 -2.30; V -2.33 1.09 1.75; N 0.49 -2.15 -2.24; N -0.84 0.21 3.02; N -2.32 -2.33 0.32; N -2.26 2.56 0.37"}, "path": {"about": "These hops can be repeated without end, with any steps between forms that differ by under 0.35 Å, which are taken to have no barrier and aren't listed. Energies here are r²SCAN's with the quicker settings, which can be 0.1 eV or more off, over form A, which is the lowest. A form with no energy wasn't fully relaxed in DFT, and its shape may be a learned potential's.", "forms": {"A": {"energy, eV": 0.0, "form": "The guest lies 1.58 Å from the nearest site, which is one of V.", "guest's nearest atoms' distances, Å": {"V": [1.79, 1.79, 1.79], "N": [2.19, 2.19, 2.19, 2.19, 2.19, 2.19]}}, "B": {"energy, eV": null, "form": "The guest is on a site of N, 0.61 Å from its centre. An atom of N (1.9 Å from the guest) lies off the sites, or shares one.", "guest's nearest atoms' distances, Å": {"V": [1.79, 1.89, 2.31], "N": [1.92, 2.31, 2.33]}}}, "hops": [{"from": "A", "to": "B", "in which": "the guest moves 1.79 Å and an atom of N moves 1.24 Å", "top, eV": 4.0}, {"from": "B", "to": "A", "in which": "the guest moves 1.79 Å and an atom of N moves 1.24 Å", "top, eV": 4.0}]}, "notes_on_the_results": {"doubts": ["So high a barrier has many rival paths, and may be too high."]}, "run_times": ["a perfect crystal, relaxed in r²SCAN in VASP, 3 runs (1 to 2 atoms): 64 to 182 s each on 32 vCPUs (AMD EPYC, Intel Xeon).", "a perfect crystal, relaxed in PBEsol in VASP, 2 runs (1 to 2 atoms): 40 to 72 s each on 32 vCPUs (AMD EPYC).", "a perfect crystal, relaxed in RPBE in VASP, 2 runs (1 to 2 atoms): 37 to 84 s each on 32 vCPUs (AMD EPYC, Intel Xeon).", "a perfect crystal, relaxed in r²SCAN+rVV10 in VASP, 2 runs (1 to 2 atoms): 110 to 111 s each on 32 vCPUs (AMD EPYC).", "a reference gas, relaxed in r²SCAN in VASP, with its vibrations, 4 runs (2 atoms): 197 to 355 s each on 16 vCPUs (AMD EPYC, Intel Xeon).", "a reference gas, relaxed in PBEsol in VASP, with its vibrations, 4 runs (2 atoms): 131 to 195 s each on 16 vCPUs (AMD EPYC, Intel Xeon).", "a reference gas, relaxed in RPBE in VASP, with its vibrations, 4 runs (2 atoms): 90 to 185 s each on 16 vCPUs (AMD EPYC).", "a reference gas, relaxed in r²SCAN+rVV10 in VASP, with its vibrations, 4 runs (2 atoms): 550 to 1,448 s each on 16 vCPUs (AMD EPYC).", "single points in r²SCAN and r²SCAN+rVV10 in VASP, with Bader charges by critic2, and r²SCAN's levels on the fine mesh, 5 runs (128 to 129 atoms): 1,849 to 7,885 s each on 32 vCPUs (AMD EPYC, Intel Xeon).", "a PBEsol single point in VASP, on the coarse mesh, 5 runs (128 to 129 atoms): 754 to 962 s each on 16 vCPUs (AMD EPYC, Intel Xeon).", "a RPBE single point in VASP, on the coarse mesh, 5 runs (128 to 129 atoms): 799 to 1,475 s each on 16 vCPUs (AMD EPYC, Intel Xeon).", "a search for forms and paths with the learned potential PET-MAD-S 1.6, which only proposes structures (129 atoms): 4,940 s on 8 vCPUs (AMD EPYC).", "a search for forms and paths with the learned potential PET-OMAD-S 1.0, which only proposes structures (129 atoms): 2,712 s on 8 vCPUs (AMD EPYC).", "the choice of the next runs, with any further paths from the learned potential PET-MAD-S 1.6, 6 runs: 1 to 4 s each on 4 vCPUs (AMD EPYC, Intel Xeon).", "a r²SCAN single point in VASP, to screen a proposed structure, 23 runs (129 atoms): 528 to 1,208 s each on 16 vCPUs (AMD EPYC, Intel Xeon).", "a r²SCAN relaxation in VASP, with the guest's force constants (129 atoms): 2,434 s on 32 vCPUs (AMD EPYC).", "a r²SCAN search for a saddle in VASP, with the guest's force constants and a descent to its ends, 3 runs (129 atoms): 2,570 to 7,024 s each on 32 vCPUs (AMD EPYC).", "PBEsol single points in VASP, with and without spin, 2 runs (129 atoms): 1,476 to 1,494 s each on 16 vCPUs (AMD EPYC, Intel Xeon)."]}